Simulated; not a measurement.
{"material": "P6₃/mmc Sm(0001) on I4/mmm K₂HgO₂(110)", "family": "metals on semiconductors and insulators", "design": {"substrate": "K2HgO2", "film": "Sm", "fit": 1}, "method": "Our DFT code. r²SCAN+rVV10 with PAW at 480 eV and a dipole correction, on two stoichiometric slabs that meet at one interface, in vacuum. A metal's slab is about 12 Å thick, and another's about 18 to 22 Å, or less in the densest crystals. The learned potential PET-MAD, with D3, thins the strained film, relaxes each slab's far face, and searches the placings of a few stored endings. It moves a magnetic metal, and some other magnets, only as a whole, and those thin as a usual metal does. For up to three pairs of endings, DFT then relaxes up to 6 Å on each side of the interface, with the rest of the film rigid, and the same atoms of each slab alone. The values are those of the pair with the highest work of separation less the cost of its two cuts, which is the potential's less what the bare slabs gain in DFT. Band edges are the unstrained bulk crystals' in HSE06, plus spin–orbit shifts from r²SCAN in VASP where an element is as heavy as Cu (in a magnet, only with Se, Br, Te or I). They are lined up by the atoms' potentials in each slab's middle, and followed to the interface along any field there. Where a metal's carriers enter r²SCAN's own bands, they are read just behind the relaxed atoms. The crystals were relaxed once beforehand in VASP's r²SCAN+rVV10, and PET-MAD ranked their faces.", "check_against_measurements": {"summary": "The barriers were compared with published measurements on 249 pairs, whatever face was measured and with a pair's two barriers related by its measured gap, and were 0.45 eV off for electrons and 0.53 for holes (root mean square), with the largest misses on wide gaps. Their differences between two substrates under one metal beat predicting none, though for electrons only narrowly without the gaps of over 5 eV, but those between two metals on one substrate didn't: they were 0.44 eV off against 0.38, though 70% of those measured at 0.2 eV or more had the right sign. The works were compared with those of 62 pairs, mostly from liquid drops on ceramics or glass and then raised by 28% (the median by which the solid metals' calculated surface energies exceed their liquids' measured surface tensions), and were 0.76 J/m² too high on average, most of all on nitrides, SiC and diamond, and their differences were worse than predicting none (1.04 against 0.54 J/m²). The dipole is unchecked. Where two metals' barriers were calculated to differ by 0.65 eV or more, the measured difference was typically a third of that, so a ranking of metals is the calculation's, and may not hold in real contacts. The 25 electron barriers that were calculated at 0.6 eV or less, with 1.5 eV or more for holes, were 0.5 eV too low on average. About a fifth of the library was added after this comparison: most of its magnets, ordered alloys and semimetals, every crystal of over 24 atoms, and those with Pr, Nd or a noble gas. Eleven electron barriers with those metals, seven of them Cr's, were then 0.77 eV off, or 0.43 without Cr on BN, which was 2.2 eV too low. Three more were stopped unfinished.", "properties": {"electron barrier": {"bar": "missed, with an error in a change of substrate of 0.63 eV, against a bar of 0.40 and 1.31 for predicting no change", "least_change_taken_as_resolved": "0.65 eV"}, "hole barrier": {"bar": "missed, with an error in a change of substrate of 0.80 eV, against a bar of 0.40 and 1.71 for predicting no change", "least_change_taken_as_resolved": "0.8 eV"}}, "failed": {"a barrier's change between two metals on one substrate": "an error of 0.44 eV, against a bar of 0.40 and 0.38 for predicting no change", "work of separation": "an error in a change of 1.04 J/m², against a bar of 0.45 and 0.54 for predicting no change"}}, "known_limit": "Against measurements of liquid metals on crystals with a gap, this method's works of separation did worse than predicting no change. They are those of ideal, clean faces, and can be many times the measured ones, above all on diamond, SiC and nitrides. Where our DFT code holds a lanthanide's 4f shell in the core, it uses pslibrary's PAW files with an added f projector. That projector was set by agreement with VASP, so a repeat in VASP isn't wholly independent. Our DFT code often warns that a k-mesh, which is shifted off Γ, lacks the crystal's symmetry. For 107 bulk crystals with that warning, the HSE06 gaps were within 0.1 eV of VASP's. Its effect on the slabs is untested.", "no_result": "In the learned potential PET-MAD the two crystals' atoms mix at once, so the search found no abrupt interface.", "run_times": ["HSE06 band edges of a bulk crystal in our DFT code (5 atoms): 10 s on 16 vCPUs (AMD EPYC).", "r²SCAN+rVV10 potentials and edges of a bulk crystal in our DFT code (5 atoms): 7 s on 16 vCPUs (AMD EPYC)."]}